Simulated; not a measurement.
{"formula": "NaAc4AuO8", "space_group": "Cmmm", "property": "orbital make-up of the electronic states", "method": {"name": "r²SCAN, with Löwdin's projections of the states", "program": "our DFT code", "known_error": "In our tests on 61 crystals, our DFT code and VASP agreed within 0.05 eV on a centre and 1 point on a share nine times in ten, but another choice of orbitals often changes a share by 10 to 60% of itself, and typically moves a centre by 0.1 eV, or by 0.3 for an early metal's d and 0.7 for a metal's p."}, "notes": ["Our DFT code projects the states on free atoms' orbitals, made orthogonal by Löwdin's method, and our own script averages over energy, so counts and shares are approximate.", "A shell's centre is the mean energy of the middle 80% of its filled states, over all its element's atoms, and its marks are the means around their 10% and 90% points. Its count includes its share of the bonds, so a formally empty shell has one too.", "What a shell has below the lowest energy that is counted, as in the 2s bands of N, O and F, is left out, so its count can be short.", "Energies are from the valence-band top, and states are counted down to −12 eV. A shell may have gaps between its marks, so its centre is a mean and needn't be a level. Weight in a distant band can pull a mark far out, and the centre too.", "The shares of the highest filled and the lowest empty state are means over any states that are degenerate with them. Those within 0.3 eV can differ, since a flatter band nearby can outweigh that state.", "The rest of the states lies in shells that aren't named, such as most elements' outer s, or in no orbital, as between the atoms. Most metals' empty p shells aren't projected on, so their neighbours' counts and shares take in part of that weight.", "The d shell of Ac is wide enough to take in part of the neighbours' states, so its weight in the filled states can be too high.", "The f shell of Ac is empty in the free atom, so its count is mixed in from other states, and its weight in the filled states depends much on the projection.", "r²SCAN puts the empty f levels of Ac too low, so their share of the lowest empty states can be too high.", "These states are calculated without spin–orbit coupling, which would split Au 5d.", "The remaining notes are on the crystal's structure and ground state.", "In our tests on compounds of Rh, Ir, Pd, Pt or Au with oxygen or a halogen, the gap in r²SCAN was typically 30 to 50% narrower than HSE06's, which may itself be too wide."], "values": {"filled_shells": {"Au 5d": {"electrons_per_atom": 8.7, "centre_eV": -4.14, "lower_mark_eV": -5.5, "upper_mark_eV": -0.7}, "Ac 6d": {"electrons_per_atom": 1.1, "centre_eV": -1.82, "lower_mark_eV": -3.7, "upper_mark_eV": -0.8}, "Ac 5f": {"electrons_per_atom": 0.4, "centre_eV": -1.27, "lower_mark_eV": -4.1, "upper_mark_eV": -0.3}, "O 2p": {"electrons_per_atom": 4.8, "centre_eV": -1.43, "lower_mark_eV": -3.8, "upper_mark_eV": -0.3}}, "shares_within_0.3_eV_of_the_valence_band_top_percent": {"O 2p": 79, "Au 5d": 11, "Ac 5f": 4, "Ac 6d": 2, "the rest": 4}, "shares_within_0.3_eV_of_the_conduction_band_bottom_percent": {"O 2p": 39, "Au 5d": 36, "Ac 6d": 5, "Ac 5f": 3, "the rest": 17}, "shares_of_the_highest_filled_state_percent": {"O 2p": 69, "Au 5d": 21, "Ac 5f": 5, "Ac 6d": 2, "the rest": 3}, "shares_of_the_lowest_empty_state_percent": {"Au 5d": 36, "O 2p": 35, "Ac 6d": 6, "Ac 5f": 3, "the rest": 19}}, "structure": {"cell": {"a": 5.998, "b": 12.905, "c": 6}, "sites": [["Na", "2a", 0, 0, 0], ["Au", "2c", 0.5, 0, 0.5], ["Ac", "4i", 0, 0.3517, 0], ["Ac", "4j", 0, 0.1495, 0.5], ["O", "8m", 0.25, 0.25, 0.2481], ["O", "8o", 0.2625, 0, 0.2632]], "relaxed_in": "r²SCAN", "starting_structure": "a guess, made by putting other elements into another crystal's structure, and relaxing or resizing it with learned potentials"}, "ground_state": {"method": "r²SCAN", "program": "our DFT code", "energy_above_hull_meV_per_atom": 0, "magnetic_order": "none"}, "run_times": {"this_property": ["Our DFT code, r²SCAN single point with density of states (14 atoms, 100 k-points, 900-point k-mesh for the density of states): 58 s on 16 vCPUs (Intel Xeon)."]}}